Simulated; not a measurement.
{"material": "amorphous Si₇₂Al₂₈ oxide", "family": "silicate, aluminate and oxynitride glasses", "design": {"Al": 28, "Mg": 0, "Sr": 0, "La": 0, "Y": 0, "Sc": 0, "Ta": 0, "Ti": 0, "nitrogen": 0}, "nominal_atomic_percent": {"Si": 25.18, "Al": 9.79, "O": 65.03}, "method": "One small cell of this glass, which a learned potential quenched from the melt. r²SCAN in the DFT code relaxed the atoms without spin, in a cell whose volume the potential had set, and HSE06 was run on the result. A gap lies between a cell's highest filled and lowest empty levels at Γ, so tail and defect states count. The formation energy is from the elements' crystals and O₂ and N₂ molecules, with no correction. The quench is many orders of magnitude faster than any real melt's, and the glass has no hydrogen or pores, so a deposited film may be denser or lighter. This composition may crystallise or unmix when it is really melted.", "check_against_measurements": "None of these values has been checked against measurements.", "atoms_in_the_cell": {"Al": 8, "O": 52, "Si": 20}, "shows_crystalline_order": false, "formation_energy_ev_per_atom": -2.938, "r2scan_gap_ev": 4.806, "hse06_gap_ev": 5.932, "relaxation": {"converged": true, "steps": 9, "energy_change_ev": -0.079, "largest_force_left_ev_per_angstrom": 0.009}, "structure_from_the_learned_potential": {"cubic_cell_side_angstrom": 10.49, "positions_angstrom": {"Al": [[3.063, 8.115, 6.561], [8.288, 7.322, 6.168], [3.642, 2.766, 5.111], [0.395, 6.732, 6.72], [6.254, 0.909, 2.074], [7.325, 8.68, 2.572], [5.696, 5.114, 8.798], [3.559, 6.234, 0.683]], "O": [[2.77, 9.823, 4.569], [8.027, 8.128, 9.803], [5.343, 5.225, 4.419], [0.493, 0.117, 5.737], [9.434, 5.596, 9.901], [2.569, 3.818, 5.849], [8.524, 1.042, 5.367], [2.994, 1.834, 3.858], [8.761, 4.538, 3.693], [7.903, 0.313, 9.55], [2.599, 10.345, 2.028], [6.759, 4.68, 2.168], [7.159, 5.904, 8.795], [3.115, 2.542, 10.278], [3.677, 9.367, 7.539], [8.608, 2.997, 9.408], [3.018, 9.957, 9.998], [9.623, 6.622, 5.194], [2.542, 4.277, 8.51], [4.241, 7.331, 5.604], [0.486, 5.031, 6.866], [4.948, 0.348, 3.095], [8.253, 9.002, 5.987], [5.464, 1.504, 0.601], [4.504, 5.715, 1.973], [9.322, 7.098, 7.698], [0.565, 3.412, 10.06], [7.21, 9.934, 3.769], [2.298, 5.075, 0.506], [0.896, 8.671, 1.021], [4.261, 6.066, 9.438], [9.124, 3.765, 1.312], [10.471, 6.575, 2.665], [6.789, 6.533, 6.161], [9.597, 1.184, 7.741], [5.394, 3.531, 9.324], [0.768, 4.761, 4.294], [0.111, 2.664, 5.775], [4.71, 5.321, 7.176], [7.4, 2.181, 2.599], [6.801, 9.761, 1.199], [8.915, 8.487, 1.992], [6.502, 7.212, 2.967], [7.032, 2.006, 7.725], [5.665, 9.291, 9.365], [0.43, 9.023, 3.574], [4.899, 2.355, 6.164], [6.172, 0.057, 6.254], [4.707, 1.07, 8.54], [2.37, 6.788, 7.6], [1.342, 8.164, 5.939], [3.339, 7.896, 0.973]], "Si": [[2.111, 3.821, 10.037], [8.315, 1.61, 8.643], [9.556, 3.989, 10.279], [9.92, 1.268, 6.146], [10.433, 8.174, 2.266], [9.963, 5.623, 3.886], [0.987, 4.022, 5.738], [7.993, 3.686, 2.476], [2.456, 9.21, 0.883], [7.513, 10.24, 5.307], [5.721, 1.367, 7.082], [8.499, 6.699, 9.125], [4.227, 9.917, 8.921], [1.199, 9.458, 4.89], [5.79, 5.764, 2.885], [3.384, 0.345, 3.359], [3.31, 5.609, 8.124], [4.685, 2.26, 9.954], [5.301, 6.159, 5.761], [7.129, 9.474, 10.09]]}}, "structure_relaxed_by_dft": {"cubic_cell_side_angstrom": 10.49, "positions_angstrom": {"Al": [[3.057, 8.116, 6.552], [8.274, 7.332, 6.109], [3.568, 2.706, 5.173], [0.37, 6.734, 6.696], [6.292, 0.881, 2.139], [7.333, 8.68, 2.559], [5.691, 5.103, 8.828], [3.555, 6.226, 0.732]], "O": [[2.76, 9.784, 4.582], [8.04, 8.125, 9.786], [5.376, 5.223, 4.438], [0.483, 0.126, 5.711], [9.463, 5.602, 9.849], [2.555, 3.835, 5.873], [8.523, 1.076, 5.329], [2.916, 1.795, 3.915], [8.782, 4.533, 3.677], [7.878, 0.309, 9.512], [2.586, 10.331, 2.046], [6.777, 4.711, 2.159], [7.157, 5.896, 8.807], [3.138, 2.538, 10.312], [3.688, 9.353, 7.549], [8.623, 2.987, 9.401], [3.026, 9.952, 10.011], [9.626, 6.616, 5.176], [2.556, 4.276, 8.535], [4.217, 7.316, 5.588], [0.459, 5.04, 6.894], [4.921, 0.388, 3.125], [8.248, 9.0, 5.828], [5.478, 1.49, 0.641], [4.517, 5.729, 2.017], [9.293, 7.122, 7.66], [0.575, 3.4, 10.04], [7.205, 10.048, 3.664], [2.299, 5.063, 0.533], [0.91, 8.644, 1.015], [4.258, 6.052, 9.469], [9.122, 3.809, 1.286], [10.478, 6.559, 2.639], [6.767, 6.572, 6.177], [9.578, 1.18, 7.714], [5.423, 3.514, 9.36], [0.788, 4.784, 4.318], [0.117, 2.674, 5.785], [4.712, 5.336, 7.201], [7.411, 2.21, 2.596], [6.802, 9.733, 1.178], [8.923, 8.474, 1.98], [6.533, 7.224, 3.043], [7.041, 2.021, 7.699], [5.657, 9.254, 9.365], [0.413, 8.991, 3.581], [4.849, 2.331, 6.205], [6.19, 0.087, 6.199], [4.738, 1.045, 8.562], [2.37, 6.796, 7.611], [1.323, 8.17, 5.954], [3.368, 7.903, 0.989]], "Si": [[2.13, 3.813, 10.057], [8.312, 1.611, 8.628], [9.574, 3.992, 10.255], [9.913, 1.276, 6.126], [10.437, 8.159, 2.253], [9.98, 5.614, 3.861], [0.969, 4.042, 5.754], [8.0, 3.705, 2.456], [2.466, 9.199, 0.899], [7.515, 10.287, 5.231], [5.725, 1.357, 7.086], [8.501, 6.695, 9.099], [4.228, 9.902, 8.933], [1.185, 9.446, 4.882], [5.815, 5.777, 2.907], [3.363, 0.333, 3.378], [3.309, 5.615, 8.15], [4.706, 2.243, 9.993], [5.293, 6.161, 5.764], [7.126, 9.469, 10.073]]}}, "run_times": ["a learned potential's quench at 7 K/ps in LAMMPS, 4 melts to a run, 4 runs (398 to 403 atoms): 3,231 to 4,924 s each on 4 vCPUs (AMD EPYC).", "a learned potential's quench of 6 small cells in LAMMPS (80 atoms): 300 s on 4 vCPUs (AMD EPYC).", "r²SCAN relaxation, 6 runs (80 atoms): 15 to 39 s each on 16 vCPUs (AMD EPYC).", "r²SCAN single point, 6 runs (80 atoms): 5 to 17 s each on 16 vCPUs (AMD EPYC, Intel Xeon).", "HSE06 single point, 6 runs (80 atoms): 11 to 28 s each on 16 vCPUs (AMD EPYC, Intel Xeon)."]}